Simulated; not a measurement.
{"formula": "La7Pd5In6Ge3", "space_group": "P-6", "property": "plasma frequency and Fermi velocity", "method": {"name": "r²SCAN", "program": "The DFT code and BoltzTraP2 26.3.1", "known_error": "In our tests on 28 metals, its plasma frequencies missed the measured ones by 13% in the median and were mostly too high, most of all in the magnets Fe and FeSn, at 1.7 and 2.6 times the measured."}, "notes": ["BoltzTraP2 interpolated the bands from 132 irreducible k-points. The sums over the Fermi surface are at 300 K, without spin–orbit coupling. The plasma frequency is Drude's, unscreened. All electrons are taken to have one mean free path λ, which isn't calculated. Correlations that make electrons heavier are left out."], "structure": {"cell": {"a": 11.805, "c": 4.295}, "sites": [["La", "1a", 0, 0, 0], ["La", "3j", 0.0739, 0.3816, 0], ["La", "3j", 0.3793, 0.3004, 0], ["Pd", "1c", "1/3", "2/3", 0], ["Pd", "1e", "2/3", "1/3", 0], ["Pd", "3k", 0.2509, 0.0866, 0.5], ["In", "3k", 0.1654, 0.6459, 0.5], ["In", "3k", 0.5175, 0.169, 0.5], ["Ge", "3k", 0.0838, 0.8426, 0.5]], "relaxed_in": "r²SCAN", "starting_structure": "a guess, made by putting other elements into another crystal's structure, and relaxing or resizing it with learned potentials"}, "values": {"plasma_frequency_eV": 1.61, "rms_fermi_velocity_1e5_m_per_s": 2.03, "resistivity_times_mean_free_path_1e-16_ohm_m2": 43.2, "lowest_plasma_frequency_eV": 1.04, "highest_plasma_frequency_eV": 2.37, "resistivity_times_mean_free_path_along_best_axis_1e-16_ohm_m2": 21.8, "resistivity_times_mean_free_path_along_worst_axis_1e-16_ohm_m2": 84.4}, "ground_state": {"method": "r²SCAN", "program": "dft", "energy_above_hull_meV_per_atom": 0, "magnetic_order": "none"}, "notes_on_the_results": {"notes": ["The plasma frequency is 1.04 eV in the ab plane and 2.37 along c, with a root mean square of 1.61. On their own k-mesh, these sums have 0.60 states per eV and atom at the Fermi level.", "The resistivity times λ is 84.4 × 10⁻¹⁶ Ω m² in the ab plane and 21.8 along c, with a harmonic mean of 43.2."]}, "run_times": {"this_property": ["r²SCAN single point with band energies, 5 runs (21 atoms, 144 k-points): from 27 s (bands at 64 k-points) to 4.0 min (bands at 320 k-points) on 16 vCPUs, summing to 10 min.", "BoltzTraP2, band interpolation and Boltzmann transport, 3 runs (21 atoms, 11 bands): from 4 s (24 irreducible k-points) to 4 s (132 irreducible k-points) on 4 vCPUs (AMD EPYC), summing to 12 s.", "Together these used 2.8 vCPU-hours."]}}